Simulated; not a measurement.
{"film": "amorphous In–Ga–Zn oxide (In:Ga:Zn = 1:3:2)", "defect": "an added N₂ molecule", "method": "Plane-wave PAW DFT in our DFT code, at the one k-point (¼, ¼, ¼) and at the film's own fixed lattice. r²SCAN found the structures, with the middle of a smooth cutoff at 330 eV in the searches and then at 540 eV. HSE06, DD-PBE0 and HISS are single points at those structures, at 510 eV. DD-PBE0 has 1/ε∞ = 0.294 of exact exchange, by the film's calculated ε∞, and HISS is a double range-separated hybrid. An even number of electrons was relaxed without spin, and then tested for a lower magnetic state in r²SCAN, but not in the hybrids. \"HSE06, relaxed\" is no single point, but has each structure converged again in HSE06. At each charge DFT relaxed starting structures about the site. Where a first round of those gave a form of the wanted sort, with an even number of electrons, a learned potential proposed more. The lowest form of that sort was taken, which needn't be the lowest in the cell. Where hops were searched, it then settled, step by step, into any lower minimum that it reaches with its charge kept, either over less than 0.2 eV or, if that minimum is no hop away, by a way no higher than its lowest hop. The film wasn't annealed about it. Only whole, neutral N₂ was searched. The first starts lay within about 3.5 Å of the chosen O, and were followed wherever they relaxed to. No dispersion correction was added, which would lower a molecule's energy in the film. Its turning and rattling are treated as harmonic vibrations, which is crude in a wide void. A hop moves the defect by over 1.5 Å, or changes which anions are bonded to each other. It keeps its charge all the way, and in r²SCAN has a barrier back of at least 0.15 eV. Ways on which the charge leaves for a band weren't aimed at, and don't count. A hop may only cross the void that it's in, and leaving that can take several times as much, so the lowest doesn't show how mobile it is. It starts beside its cell's widest void, so the barriers to leaving that are probably higher than those between narrower places. A hop's barrier is r²SCAN's highest saddle over the start, with no zero-point energy or correction for images. Where it has several, those within 0.1 eV of that one were tested too, and some lower ones, as where its prefactor is large. Its rate adds the waiting time over any of them that lengthens the wait by a quarter or more in some method. An untested one may still be the slowest. A rate is along that one way, and counts no time in any minimum but the start. A hop's end may fall further. A single hop may be undone, so these aren't the activation energies of diffusion. Rates are from harmonic transition-state theory with quantum modes and no thermal expansion, times Skodje and Truhlar's tunnelling factor for a parabolic barrier. A prefactor is one saddle's rate divided by exp(−barrier/kT), so it includes the zero-point energy, which the barrier leaves out. Every method's rate has r²SCAN's prefactor, in which any other mode within 15 cm⁻¹ of zero counts as 15. A hop is a site's lowest of its sort in r²SCAN, even where the defect would sooner ionise. A site has no value where none of that sort was converged, and may have none where its search suggests a lower one, so those that have one needn't be typical. Nor has it one in a method in which the hop is shallow, with a filled level at its start or a counted saddle over the conduction edge or within 0.3 eV of it. Of a site's hops that end with the same sort of bonds among anions, only the lowest counts, and none does where a lower way was left unjoined. Two sites that lead to one form and hop count once. Each quantity is over the sites that have it in all the methods shown, if there are at least four, and a method that lacks over a fifth of its sites isn't shown. Any groups are by the metals about the defect's anion at the start.", "film's_making": "The film is modelled by 8 cubic, periodic and stoichiometric cells of 168 atoms, with no surface and no hydrogen of their own. A learned potential cooled each from a melt, at 10 K/ps from 1,900 to 700 K, at no pressure. r²SCAN relaxed the cells to zero pressure, though a cube keeps a shear stress of about 1 GPa, and aged them: it put a vacancy (neutral, and +2) or a proton at each O, or a hydride beside each metal atom, relaxed, undid that and relaxed again, and kept any form that was over 0.04 eV lower with no O–O or metal–metal bond. A wider search can still find lower ones. A sputtered or ALD film isn't made so, and its structure may differ.", "known_errors": {"hops": "At 14 sites of seven such defects in two compositions, r²SCAN's search was repeated with about twice the starts and paths. Two, of F and Cl in an O's place, found lower starts and hadn't ended. Of the others' 14 lowest barriers, eight stayed within 0.05 eV, and six fell, by 3 to 23%, so a lower hop is often missed. Converged again in cells four times as large, in r²SCAN at the lower cutoff, 13 barriers moved by 0.06 eV (root mean square; 4% of their mean), and one of them by about 20%. Another, which moves 26 atoms, didn't converge there. At the same structures, 94 r²SCAN barriers, none of them O₂'s, differed in VASP by 0.05 eV (root mean square; 4% of their mean), and the oxide ion's by 9%. Against the RPA at the same structures, 131 barriers of F, Cl, N₂ and the oxide ion differed by 8% in r²SCAN, 4% in HSE06, 5% in DD-PBE0 and 14% in HISS (root mean squares, over their mean of 1.3 eV). These defects' prefactors weren't tested, and nor was the harmonic approximation."}, "lab_check": {"hops": "We know of no measured barrier or rate that is surely this defect's, so these values are unchecked."}, "density_g/cm³": 5.48, "sites": "8 in 8 cells, each an O that was chosen beside its cell's widest void", "sites_at_which_a_hop_was_found,_by_charge": {"0": 8}, "the barrier of the lowest hop found at charge 0 (N₂ moves to another place), in eV": {"sites": 8, "mean": {"r²SCAN": 1.7, "HSE06": 1.76, "DD-PBE0": 1.77, "HISS": 1.82}, "standard_deviation": {"r²SCAN": 0.9, "HSE06": 0.91, "DD-PBE0": 0.91, "HISS": 0.94}, "least": {"r²SCAN": 0.28, "HSE06": 0.32, "DD-PBE0": 0.32, "HISS": 0.33}, "most": {"r²SCAN": 2.79, "HSE06": 2.83, "DD-PBE0": 2.82, "HISS": 2.9}}, "log10 of the rate per second of the lowest hop found at charge 0 (N₂ moves to another place), at 100 °C": {"sites": 6, "mean": {"r²SCAN": -12.9, "HSE06": -13.8, "DD-PBE0": -13.9, "HISS": -14.7, "HSE06, relaxed": -13.8}, "standard_deviation": {"r²SCAN": 11.9, "HSE06": 12.0, "DD-PBE0": 12.0, "HISS": 12.2, "HSE06, relaxed": 11.9}}, "log10 of the rate per second of the lowest hop found at charge 0 (N₂ moves to another place), at 250 °C": {"sites": 6, "mean": {"r²SCAN": -5.6, "HSE06": -6.2, "DD-PBE0": -6.3, "HISS": -6.8, "HSE06, relaxed": -6.2}, "standard_deviation": {"r²SCAN": 8.4, "HSE06": 8.5, "DD-PBE0": 8.5, "HISS": 8.7, "HSE06, relaxed": 8.4}}, "log10 of the rate per second of the lowest hop found at charge 0 (N₂ moves to another place), at 400 °C": {"sites": 6, "mean": {"r²SCAN": -1.5, "HSE06": -2.0, "DD-PBE0": -2.0, "HISS": -2.5, "HSE06, relaxed": -2.0}, "standard_deviation": {"r²SCAN": 6.5, "HSE06": 6.6, "DD-PBE0": 6.5, "HISS": 6.7, "HSE06, relaxed": 6.5}}}